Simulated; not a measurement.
{"title": "N dissolved in OsAl, between its sites and at its vacancies", "series": ["Light impurities in OsAl, at Al vacancies", "Light impurities in OsAl, at Os vacancies", "Light impurities in OsAl, between the sites", "N in intermetallic compounds, at vacancies", "N in intermetallic compounds, between the sites"], "method": "Plane-wave PAW DFT in VASP 6.6.1, in a neutral periodic cell of the ideal crystal, of fixed size, with no spin–orbit coupling. The supercells have no spin, though PBEsol tested the guest's main structures for a moment. The learned potentials PET-MAD-S 1.6 and PET-OMat-S 1.0 proposed structures and shaped the optimiser's steps, and give none of the values. r²SCAN relaxed them with quicker settings: a coarse 2×2×2 k-mesh, a smearing of 0.2 eV, a cutoff of 400 eV, and softer PAW datasets, some with fewer semicore shells. Those also gave the guest's force constants, by central differences with the host held still. Its final energies are single points at 500 eV, with the recommended or harder datasets, on a 5×5×5 mesh in the coarse mesh's density (Harris's energy), extrapolated from a smearing of 0.1 eV to none. For those each structure was given any symmetry that it had within 0.1 Å, and stretched to those datasets' lattice, which was relaxed at 800 eV. r²SCAN+rVV10, PBEsol and RPBE gave single points at those structures on the coarse mesh, stretched to each one's own lattice (for r²SCAN+rVV10 only to first order, by the pressure), and take r²SCAN's correction for the mesh and its force constants. Each relaxed its own gases and elements.", "search": "Each potential relaxed the guest from starts all over the crystal and within 2.8 Å of each vacancy, and shook the lowest forms. Forms with a neighbour of another element in the vacancy, and the guest at that neighbour's site, were also sought. r²SCAN screened the unlike low ones by single points, and relaxed the likeliest. A lower form can be missed, and the guest meets no other defect or guest. Twenty random cases were searched again, harder and from another seed but with the same potentials. They gave no lower interstitial, and one trap that was 0.04 eV lower. ", "definitions": "A solution energy is that of putting one guest atom in the crystal, in the lowest form found, and is positive where that costs energy. It's static unless it has the zero-point energies, of the guest and the gas alone. At a vacancy the guest may take the empty site or lie beside it, and the removed atom joins its own pure element (face-centred cubic Al; hexagonal close-packed Os), so those energies are lower in a crystal that is poor in that element, and the sites are not for one equilibrium. A binding energy is that gained when an interstitial guest meets a vacancy that is already there. A solubility is the guests per host atom in equilibrium with 1 bar of each named gas, for an ideal gas and guests that don't meet. Above about −2 it only says how far the guest's activity must fall for the solution to be dilute, and any compound that the guest forms with the host would cap it. Values at a temperature count the guest's own harmonic vibrations and its equivalent places, but not the host's vibrations, expansion, melting or changes of phase, which can be worth a decade or two. A relaxation volume is the defect's swelling of the crystal at a fixed shape: the rise in the cell's pressure times its volume, over the bulk modulus for an even scaling of the perfect crystal. A free crystal's can differ much where the crystal is anisotropic or its atoms shift under pressure, and a small one even in sign. The strain energy is roughly what the even swelling would release, and hasn't been taken off.", "known_errors": "We found no sound measurement for this sort of guest and host, so these values are unchecked. In tests, a still finer mesh moved solution and binding energies by up to 0.07 eV (6%) in eight cases, harder datasets at 600 eV by up to 0.04 eV (1%) in six, and a self-consistent density moved five solution energies by up to 0.03 eV (1%). Seventeen metals' vacancies were within 3% of a second program's. The fine mesh's own correction can be 0.6 eV (20 to 60%), so the other methods, which borrow it, aren't wholly independent. The cell's size wasn't tested. Relaxation volumes come from the coarse mesh, and were up to 12% off for five interstitials, and probably about 20% for copper's vacancy, though one doubtful test gave 50%.", "host": {"name": "OsAl", "structure": "CsCl type", "space_group": "Pm-3m (221)", "r²SCAN lattice constants, Å": [2.998, 2.998, 2.998], "r²SCAN bulk modulus, under a uniform stretch with no relaxation, GPa": 260, "supercell": "108 sites, about 13 Å or more from their images", "formation energy, eV per atom": {"r²SCAN": -0.48, "r²SCAN+rVV10": -0.46, "PBEsol": -0.37, "RPBE": -0.39}, "r²SCAN mean Bader charges, e": {"Os": -2.2, "Al": 2.2}}, "forms": {"as an interstitial": {"solution energy, eV": {"from N₂ gas": {"static": {"r²SCAN": 1.03, "r²SCAN+rVV10": 0.89, "PBEsol": 0.92, "RPBE": 1.56}, "with zero-point energies": {"r²SCAN": 1.06, "r²SCAN+rVV10": 0.93, "PBEsol": 0.95, "RPBE": 1.59}}, "from NH₃, leaving H₂": {"static": {"r²SCAN": 2.02, "r²SCAN+rVV10": 1.89, "PBEsol": 2.15, "RPBE": 2.38}, "with zero-point energies": {"r²SCAN": 1.61, "r²SCAN+rVV10": 1.48, "PBEsol": 1.75, "RPBE": 1.98}}}, "agreement": "r²SCAN, r²SCAN+rVV10, PBEsol and RPBE put the static solution energy from N₂ gas from 0.89 to 1.56 eV, a spread of 65% of r²SCAN's value.", "log₁₀ of the solubility in this form": {"under N₂": {"100 °C": {"r²SCAN": -18.4, "r²SCAN+rVV10": -16.6, "PBEsol": -16.9, "RPBE": -25.6}, "400 °C": {"r²SCAN": -12.2, "r²SCAN+rVV10": -11.2, "PBEsol": -11.4, "RPBE": -16.1}, "800 °C": {"r²SCAN": -9.2, "r²SCAN+rVV10": -8.6, "PBEsol": -8.7, "RPBE": -11.7}}, "under NH₃ and H₂": {"100 °C": {"r²SCAN": -21.6, "r²SCAN+rVV10": -19.9, "PBEsol": -23.5, "RPBE": -26.6}, "400 °C": {"r²SCAN": -11.4, "r²SCAN+rVV10": -10.4, "PBEsol": -12.4, "RPBE": -14.2}, "800 °C": {"r²SCAN": -6.5, "r²SCAN+rVV10": -5.9, "PBEsol": -7.1, "RPBE": -8.2}}}, "r²SCAN's lowest form": {"form": "The guest lies 1.5 Å from the nearest site, which is one of Al.", "guest's nearest atoms' distances, Å": {"Al": [1.83, 1.83], "Os": [2.14, 2.14, 2.14, 2.14]}, "guest's Bader charge, e": -1.68, "guest's Bader volume, Å³": 9.2, "quanta of the guest's vibrations, meV": [62, 62, 92], "relaxation volume, Å³": 6.5, "strain energy of the fixed cell, eV": 0.02, "atoms around the guest (x y z from it, Å)": "Al 0.00 1.83 0.00; Al 0.00 -1.83 0.00; Os -1.51 0.00 1.51; Os 1.51 0.00 -1.51; Os -1.51 0.00 -1.51; Os 1.51 0.00 1.51; Al 0.00 -1.54 3.00; Al -3.00 -1.54 0.00; Al 0.00 1.54 -3.00; Al 3.00 1.54 0.00; Al 0.00 -1.54 -3.00; Al 3.00 -1.54 0.00; Al 0.00 1.54 3.00; Al -3.00 1.54 0.00"}}, "at the Al vacancy": {"lone vacancy's formation energy, eV": {"r²SCAN": 3.21, "r²SCAN+rVV10": 3.31, "PBEsol": 3.08, "RPBE": 2.86}, "solution energy, with the making of the vacancy, eV": {"from N₂ gas": {"static": {"r²SCAN": 3.44, "r²SCAN+rVV10": 3.42, "PBEsol": 3.26, "RPBE": 3.61}, "with zero-point energies": {"r²SCAN": 3.48, "r²SCAN+rVV10": 3.45, "PBEsol": 3.3, "RPBE": 3.65}}, "from NH₃, leaving H₂": {"static": {"r²SCAN": 4.43, "r²SCAN+rVV10": 4.42, "PBEsol": 4.49, "RPBE": 4.43}, "with zero-point energies": {"r²SCAN": 4.03, "r²SCAN+rVV10": 4.01, "PBEsol": 4.09, "RPBE": 4.04}}}, "binding energy, eV": {"static": {"r²SCAN": 0.8, "r²SCAN+rVV10": 0.78, "PBEsol": 0.74, "RPBE": 0.8}, "with zero-point energies": {"r²SCAN": 0.79, "r²SCAN+rVV10": 0.78, "PBEsol": 0.73, "RPBE": 0.8}}, "agreement": "r²SCAN, r²SCAN+rVV10, PBEsol and RPBE put the static binding energy from 0.74 to 0.80 eV, a spread of 8% of r²SCAN's value.", "log₁₀ of the vacancies per host atom that would trap half of the guests": {"100 °C": {"r²SCAN": -11.0, "r²SCAN+rVV10": -10.8, "PBEsol": -10.2, "RPBE": -11.1}, "400 °C": {"r²SCAN": -6.2, "r²SCAN+rVV10": -6.1, "PBEsol": -5.8, "RPBE": -6.3}, "800 °C": {"r²SCAN": -4.0, "r²SCAN+rVV10": -4.0, "PBEsol": -3.7, "RPBE": -4.0}}, "the lone vacancy, in r²SCAN": "Its lowest form found isn't the plain one. Site with no atom of its own within 0.7 Å: Os (2.6 Å from the emptied site). An atom of Os (0.3 Å from the emptied site) stands on a site of Al.", "in r²SCAN": {"form": "The guest lies 1.49 Å from the nearest site, which is one of Al. Site with no atom of its own within 0.7 Å: Os (2.2 Å from the guest). An atom of Os (4.2 Å from the guest) stands on a site of Al.", "guest's nearest atoms' distances, Å": {"Al": [1.81, 1.81], "Os": [2.09, 2.12, 2.12]}, "guest's Bader charge, e": -1.67, "guest's Bader volume, Å³": 11.0, "quanta of the guest's vibrations, meV": [56, 66, 102], "relaxation volume, Å³": 5.5, "strain energy of the fixed cell, eV": 0.02, "atoms around the guest (x y z from it, Å)": "Al -0.03 1.81 0.03; Al -0.06 -1.81 0.06; Os 1.48 0.00 -1.48; Os -1.49 -0.01 -1.50; Os 1.50 -0.01 1.49; Al -0.02 -1.55 -2.98; Al 2.98 -1.55 0.02; Al -0.01 1.55 -2.98; Al 2.98 1.55 0.01; Al -3.01 1.51 0.02; Al -0.02 1.51 3.01; Al -3.00 -1.53 0.02; Al -0.02 -1.53 3.00"}}, "at the Os vacancy": {"lone vacancy's formation energy, eV": {"r²SCAN": 1.54, "r²SCAN+rVV10": 1.63, "PBEsol": 1.43, "RPBE": 1.3}, "solution energy, with the making of the vacancy, eV": {"from N₂ gas": {"static": {"r²SCAN": 1.9, "r²SCAN+rVV10": 1.87, "PBEsol": 1.74, "RPBE": 2.18}, "with zero-point energies": {"r²SCAN": 1.93, "r²SCAN+rVV10": 1.91, "PBEsol": 1.78, "RPBE": 2.21}}, "from NH₃, leaving H₂": {"static": {"r²SCAN": 2.89, "r²SCAN+rVV10": 2.87, "PBEsol": 2.97, "RPBE": 2.99}, "with zero-point energies": {"r²SCAN": 2.48, "r²SCAN+rVV10": 2.46, "PBEsol": 2.57, "RPBE": 2.6}}}, "binding energy, eV": {"static": {"r²SCAN": 0.67, "r²SCAN+rVV10": 0.65, "PBEsol": 0.61, "RPBE": 0.68}, "with zero-point energies": {"r²SCAN": 0.67, "r²SCAN+rVV10": 0.65, "PBEsol": 0.61, "RPBE": 0.68}}, "agreement": "r²SCAN, r²SCAN+rVV10, PBEsol and RPBE put the static binding energy from 0.61 to 0.68 eV, a spread of 10% of r²SCAN's value.", "log₁₀ of the vacancies per host atom that would trap half of the guests": {"100 °C": {"r²SCAN": -9.9, "r²SCAN+rVV10": -9.7, "PBEsol": -9.1, "RPBE": -10.0}, "400 °C": {"r²SCAN": -5.9, "r²SCAN+rVV10": -5.8, "PBEsol": -5.4, "RPBE": -6.0}, "800 °C": {"r²SCAN": -4.0, "r²SCAN+rVV10": -3.9, "PBEsol": -3.7, "RPBE": -4.1}}, "in r²SCAN": {"form": "The guest lies 1.5 Å from the nearest site, which is one of Al. Site with no atom of its own within 0.7 Å: Os (2.2 Å from the guest).", "guest's nearest atoms' distances, Å": {"Al": [1.81, 1.81], "Os": [2.08, 2.12, 2.12]}, "guest's Bader charge, e": -1.67, "guest's Bader volume, Å³": 11.0, "quanta of the guest's vibrations, meV": [57, 67, 101], "relaxation volume, Å³": 4.7, "strain energy of the fixed cell, eV": 0.01, "atoms around the guest (x y z from it, Å)": "Al 0.07 -1.81 0.07; Al 0.07 1.81 0.07; Os -1.47 0.00 -1.47; Os -1.48 0.00 1.52; Os 1.52 0.00 -1.48; Al -2.96 1.55 0.03; Al -2.96 -1.55 0.03; Al 0.03 1.55 -2.96; Al 0.03 -1.55 -2.96; Al 0.05 1.52 3.02; Al 0.05 -1.52 3.02; Al 3.02 1.52 0.05; Al 3.02 -1.52 0.05"}}}, "run_times": ["a perfect crystal, relaxed in r²SCAN in VASP, 4 runs (1 to 2 atoms): 27 to 137 s each on 32 vCPUs (AMD EPYC).", "a perfect crystal, relaxed in PBEsol in VASP, 3 runs (1 to 2 atoms): 27 to 79 s each on 32 vCPUs (AMD EPYC).", "a perfect crystal, relaxed in RPBE in VASP, 3 runs (1 to 2 atoms): 27 to 114 s each on 32 vCPUs (AMD EPYC, Intel Xeon).", "a perfect crystal, relaxed in r²SCAN+rVV10 in VASP, 3 runs (1 to 2 atoms): 52 to 134 s each on 32 vCPUs (AMD EPYC, Intel Xeon).", "a reference gas, relaxed in r²SCAN in VASP, with its vibrations, 3 runs (2 to 4 atoms): 197 to 542 s each on 16 vCPUs (AMD EPYC).", "a reference gas, relaxed in PBEsol in VASP, with its vibrations, 3 runs (2 to 4 atoms): 131 to 211 s each on 16 vCPUs (AMD EPYC).", "a reference gas, relaxed in RPBE in VASP, with its vibrations, 3 runs (2 to 4 atoms): 90 to 210 s each on 16 vCPUs (AMD EPYC).", "a reference gas, relaxed in r²SCAN+rVV10 in VASP, with its vibrations, 3 runs (2 to 4 atoms): 550 to 1,448 s each on 16 vCPUs (AMD EPYC).", "single points in r²SCAN and r²SCAN+rVV10 in VASP, with Bader charges by critic2, and r²SCAN's levels on the fine mesh, 8 runs (107 to 109 atoms): 2,304 to 5,761 s each on 32 vCPUs (AMD EPYC, Intel Xeon).", "a PBEsol single point in VASP, on the coarse mesh, 8 runs (107 to 109 atoms): 424 to 795 s each on 16 vCPUs (AMD EPYC, Intel Xeon).", "a RPBE single point in VASP, on the coarse mesh, 8 runs (107 to 109 atoms): 427 to 965 s each on 16 vCPUs (AMD EPYC, Intel Xeon).", "a search for forms and paths with the learned potential PET-MAD-S 1.6, which only proposes structures (109 atoms): 724 s on 8 vCPUs (AMD EPYC).", "a search for forms and paths with the learned potential PET-OMat-S 1.0, which only proposes structures (109 atoms): 550 s on 8 vCPUs (AMD EPYC).", "the choice of the next runs, with any further paths from the learned potential PET-MAD-S 1.6, 4 runs: 2 to 3 s each on 4 vCPUs (AMD EPYC, Intel Xeon).", "a r²SCAN single point in VASP, to screen a proposed structure, 18 runs (107 to 109 atoms): 442 to 1,345 s each on 16 vCPUs (AMD EPYC, Intel Xeon).", "a r²SCAN relaxation in VASP, with the guest's force constants, 4 runs (108 to 109 atoms): 1,414 to 2,429 s each on 32 vCPUs (AMD EPYC, Intel Xeon).", "a r²SCAN search for a saddle in VASP, with the guest's force constants and a descent to its ends, 2 runs (109 atoms): 3,483 to 5,658 s each on 32 vCPUs (AMD EPYC, Intel Xeon).", "a r²SCAN search for a saddle in VASP, from an elastic band, with the guest's force constants and a descent to its ends (109 atoms): 11,079 s on 32 vCPUs (AMD EPYC).", "PBEsol single points in VASP, with and without spin, 4 runs (108 to 109 atoms): 1,203 to 1,549 s each on 16 vCPUs (AMD EPYC, Intel Xeon).", "a search for single sites' forms with the learned potential PET-MAD-S 1.6, which only proposes structures, 2 runs (107 atoms): 229 to 394 s each on 4 vCPUs (AMD EPYC).", "a search for single sites' forms with the learned potential PET-OMat-S 1.0, which only proposes structures, 2 runs (107 atoms): 161 to 229 s each on 4 vCPUs (AMD EPYC).", "a r²SCAN relaxation in VASP, 2 runs (107 atoms): 870 to 976 s each on 32 vCPUs (AMD EPYC).", "a search for the guest's forms at a vacancy with the learned potential PET-MAD-S 1.6, which only proposes structures, 4 runs (108 atoms): 142 to 263 s each on 8 vCPUs (AMD EPYC, Intel Xeon).", "a search for the guest's forms at a vacancy with the learned potential PET-OMat-S 1.0, which only proposes structures, 2 runs (108 atoms): 227 to 231 s each on 8 vCPUs (AMD EPYC)."]}